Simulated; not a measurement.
{"formula": "BaSr5", "space_group": "C2/m", "property": "orbital make-up of the electronic states", "method": {"name": "r²SCAN, with Löwdin's projections of the states", "program": "our DFT code", "known_error": "In our tests on 61 crystals, our DFT code and VASP agreed within 0.05 eV on a centre and 1 point on a share nine times in ten, but another choice of orbitals often changes a share by 10 to 60% of itself, and typically moves a centre by 0.1 eV, or by 0.3 for an early metal's d and 0.7 for a metal's p."}, "notes": ["Our DFT code projects the states on free atoms' orbitals, made orthogonal by Löwdin's method, and our own script averages over energy, so counts and shares are approximate.", "A shell's centre is the mean energy of the middle 80% of its filled states, over all its element's atoms, and its marks are the means around their 10% and 90% points. Its count includes its share of the bonds, so a formally empty shell has one too.", "Energies are from the Fermi level, and states are counted down to −17 eV. A shell may have gaps between its marks, so its centre is a mean and needn't be a level. Weight in a distant band can pull a mark far out, and the centre too.", "Densities of states are of both spins, and are converged to about 5%, except beside narrow peaks and in dips. Those at the Fermi level are averaged over about 0.1 eV, so beside a steep edge they take in its tail.", "The rest of the states lies in shells that aren't named, such as most elements' outer s, or in no orbital, as between the atoms. Most metals' empty p shells aren't projected on, so their neighbours' counts and shares take in part of that weight.", "The empty d shells of Ba and Sr are projected on for the shares, and not for the counts.", "The d shells of Ba and Sr are wide enough to take in part of the neighbours' states, so their weight at the Fermi level can be too high.", "These states are calculated without spin–orbit coupling, which would split Ba 5p."], "caution": "The crystal's structure or ground state is in some doubt; see the notes after the results.", "structure": {"cell": {"a": 14.834, "b": 6.856, "c": 8.514, "beta": 126.47}, "sites": [["Ba", "2a", 0, 0, 0], ["Sr", "2c", 0, 0, 0.5], ["Sr", "4i", 0.3311, 0, 0.664], ["Sr", "4i", 0.3354, 0, 0.169]], "relaxed_in": "r²SCAN", "starting_structure": "a guess, made by putting other elements into another crystal's structure, and relaxing or resizing it with learned potentials"}, "values": {"filled_shells": {"Ba 5p": {"electrons_per_atom": 6.0, "centre_eV": -14.64, "lower_mark_eV": -14.7, "upper_mark_eV": -14.6}}, "states_at_the_fermi_level_per_eV_per_atom": 0.32, "mean_states_per_eV_per_atom_in_ranges_from_the_fermi_level": {"−1.5 to 0 eV": 0.91, "−0.3 to 0 eV": 0.67, "0 to 0.3 eV": 0.82, "0 to 1.5 eV": 1.62}, "shares_at_the_fermi_level_percent": {"Sr 4d": 64, "Ba 5d": 21, "the rest": 15}, "states_at_the_fermi_level_per_eV_per_atom_of_its_element": {"Ba 5d": 0.4, "Sr 4d": 0.24}}, "ground_state": {"method": "r²SCAN", "program": "our DFT code", "energy_above_hull_meV_per_atom": null, "magnetic_order": "ferrimagnetic"}, "notes_on_the_results": {"notes": ["Within 1.5 eV of the Fermi level the density of states, per eV and atom and averaged over about 0.1 eV, is highest (2.07) at +1.40 eV. Within 1.5 eV of the Fermi level it is lowest (0.32) at the Fermi level.", "The remaining notes are on the crystal's structure and ground state.", "The spin density's absolute value adds up to 3.35 μB per formula unit, and the moments within atomic spheres, without their signs, to 0.05. Before it's relaxed, this state lies 37 meV per atom below the one without spin. DFT often gives a metal weak moments that the real one lacks, so this one's may not be real.", "In its magnetic order, a distortion shifts atoms by up to 0.01 Å, which is averaged out in the structure that is given.", "The energy above the hull has no value, since the competing phases weren't searched for spins that no one atom holds, which could lower them too."]}, "run_times": {"this_property": ["Our DFT code, r²SCAN single point with density of states, 4 runs (6 atoms, 7×7×7 k-mesh, 12×12×12 k-mesh for the density of states, spin-polarised): 10 to 28 min each on 16 vCPUs (Intel Xeon), summing to 69 min.", "Of these, the runs added for the analysis of the shells (methods run: r²SCAN) used 6.1 vCPU-hours.", "Of these, the runs added for the analysis of the Fermi level (methods run: r²SCAN) used 12 vCPU-hours.", "A calculation may also rest on runs that weren't added for it."]}}